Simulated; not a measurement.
{"series": "Adsorption of the chlorosilanes on bare β-Ga₂O₃(010)", "what_changes": "the number of Cl", "about": "These values are gathered from the members' own records, and the series may have further members that aren't given here. A pair of members is compared in the methods that have both. The methods disagree on it if two put it in opposite orders, each by more than any stated margin, and it's otherwise too close to tell if one is within that margin. Signs are counted likewise. A percentage is null where the mean size is within the margin. Agreement between methods doesn't show that they're right.", "quantities": [{"quantity": "adsorption energy, in eV", "methods_and_checks": ["Plane-wave PAW DFT, with one adsorbate in a periodic slab's cell. A learned potential proposed the poses, r²SCAN+rVV10 relaxed the best, and the other functionals took its lowest structure, which they relaxed again on metals and left as it was elsewhere, so another form may be lower in them. Each value is for the lowest structure found in which the adsorbate stays whole, counted from the clean slab and the free adsorbate, and is negative for binding. A member that reacted in every start, or in effect in its lowest structure, is missing. Reactions weren't searched for and no barrier was calculated, so a member with no remark on a lower product may be only metastable too. Members can also differ in their cell, as each one's coverage shows, and unlike surfaces in their slab's thickness and in how fully they're ended."], "members": [{"member": "SiH4", "note": "0.7 per nm²; Si bonded to the surface's O at 1.82 Å, with 2 Si–H bonds much stretched; counted from a metastable form of the clean slab; the search also met a lower product of a reaction, at -2.41 eV in r²SCAN+rVV10; its class is unchecked against measurements; its own record has a doubt", "r²SCAN+rVV10": -1.54, "rev-vdW-DF2": -1.18, "RPBE-D3": -0.95, "HSE06-D3": -1.6, "ωB97M-V": -1.42}, {"member": "SiH2Cl2", "note": "0.7 per nm²; Si bonded to the surface's O at 1.66 Å; counted from a metastable form of the clean slab; the search also met a lower product of a reaction, at -4.04 eV in r²SCAN+rVV10; its class is unchecked against measurements", "r²SCAN+rVV10": -2.14, "rev-vdW-DF2": -1.8, "RPBE-D3": -1.48, "HSE06-D3": -2.17, "ωB97M-V": -2.17}, {"member": "SiHCl3", "note": "0.7 per nm²; Si bonded to the surface's O at 1.79 Å; counted from a metastable form of the clean slab; the search also met a lower product of a reaction, at -3.36 eV in r²SCAN+rVV10; its class is unchecked against measurements", "r²SCAN+rVV10": -2.04, "rev-vdW-DF2": -1.61, "RPBE-D3": -1.34, "HSE06-D3": -2.2, "ωB97M-V": -2.03}, {"member": "SiCl4", "note": "0.7 per nm²; Si bonded to the surface's O at 1.80 Å; counted from a metastable form of the clean slab; the search also met a lower product of a reaction, at -5.22 eV in r²SCAN+rVV10; its class is unchecked against measurements", "r²SCAN+rVV10": -2.14, "rev-vdW-DF2": -1.81, "RPBE-D3": -1.36, "HSE06-D3": -2.28, "ωB97M-V": -2.26}], "agreement": {"margin": 0.05, "all methods": {"on_each_member's_sign": {"agree": 4, "disagree": 0}, "on_each_pair's_order": {"agree": 3, "disagree": 1, "too_close_to_tell": 2}}, "rev-vdW-DF2 against r²SCAN+rVV10": {"on_each_member's_sign": {"agree": 4, "disagree": 0}, "on_each_pair's_order": {"agree": 5, "disagree": 0, "too_close_to_tell": 1}, "mean_difference": 0.365, "mean_absolute_difference_as_percent_of_the_mean_size": 18.6, "mean_absolute_difference_in_changes_between_members_as_percent_of_their_mean_size": 16.8}, "RPBE-D3 against r²SCAN+rVV10": {"on_each_member's_sign": {"agree": 4, "disagree": 0}, "on_each_pair's_order": {"agree": 4, "disagree": 0, "too_close_to_tell": 2}, "mean_difference": 0.683, "mean_absolute_difference_as_percent_of_the_mean_size": 34.7, "mean_absolute_difference_in_changes_between_members_as_percent_of_their_mean_size": 32.1}, "HSE06-D3 against r²SCAN+rVV10": {"on_each_member's_sign": {"agree": 4, "disagree": 0}, "on_each_pair's_order": {"agree": 4, "disagree": 0, "too_close_to_tell": 2}, "mean_difference": -0.0975, "mean_absolute_difference_as_percent_of_the_mean_size": 5.0, "mean_absolute_difference_in_changes_between_members_as_percent_of_their_mean_size": 24.7}, "ωB97M-V against r²SCAN+rVV10": {"on_each_member's_sign": {"agree": 4, "disagree": 0}, "on_each_pair's_order": {"agree": 5, "disagree": 0, "too_close_to_tell": 1}, "mean_difference": -0.005, "mean_absolute_difference_as_percent_of_the_mean_size": 3.6, "mean_absolute_difference_in_changes_between_members_as_percent_of_their_mean_size": 40.0}}}]}